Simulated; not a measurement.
{"material": "P4₂/mnm GeO₂(110) on P-4m2 CdZnTe₂(100) [zincblende (110)]", "family": "junctions of semiconductors and insulators", "design": {"substrate": "CdZnTe2", "film": "GeO2", "fit": 1}, "method": "One abrupt interface between two stoichiometric slabs in vacuum, at 0 K, with the film strained to the substrate. Indices are on the axes of each space group's standard setting. Each crystal was relaxed beforehand in r²SCAN+rVV10 in VASP. The learned potential PET-MAD ranked its faces and endings, and with D3 chose the arrangement, and but for magnetic metals and some other magnets set the film's thinning and inner displacements and each slab's far face, which DFT holds as they are. r²SCAN+rVV10 in our DFT code (PAW, 480 eV, dipole correction) relaxed up to 6 Å on each side of the interface, and the same atoms of each slab alone, for up to three pairs of endings. The values are those of the pair with the highest work of separation less the cost of its two cuts, which is the potential's less what the bare slabs gain in DFT. Band edges are those of the unstrained bulk crystals in HSE06, plus any spin–orbit shift from r²SCAN in VASP, lined up by the atoms' potentials in each slab's middle, and followed to the interface along any field there.", "check_against_measurements": {"summary": "The valence offsets were compared with published measurements on 103 pairs, whatever face was measured, and the conduction offsets on 40, many of them derived from measured gaps. They were 0.91 and 0.93 eV off (root mean square). Half of the valence offsets were within 0.38 eV, but 19 missed by over 1 eV, and the worst by 3.9 eV. Sorted afterwards, those with a face that is said to be made neutral by a partly filled plane, or with a warning of a field, did no better than predicting no change, and those with a gap of over 6 eV were about 1.2 eV off. The work and the dipole are unchecked. About a fifth of the library was added after this comparison: most of its magnets, ordered alloys and semimetals, every crystal of over 24 atoms, and those with Pr, Nd or a noble gas.", "properties": {"valence offset": {"bar": "missed, with a mean error in a change of 0.92 eV, against a bar of 0.35 and 1.76 for predicting no change", "least_change_taken_as_resolved": "0.95 eV"}, "conduction offset": {"bar": "missed, with a mean error in a change of 0.70 eV, against a bar of 0.35 and 1.42 for predicting no change", "least_change_taken_as_resolved": "0.95 eV"}}}, "warnings": ["Under this face, CdZnTe₂'s ordered cell has planes with unlike shares of Cd and Zn, where a random alloy's are alike. So its bare levels and the values belong to this ordering and ending, and needn't be the alloy's.", "CdZnTe₂ is a small ordered cell, which stands for a crystal whose mixed atoms are usually disordered. Its gap and band edges may differ from a random one's by a few tenths of an eV.", "Nothing tests how far the two crystals would react in time, or whether this interface could be grown. Other faces, endings or oxygen contents can give very different values."], "substrate": {"formula": "CdZnTe2", "space_group": "P-4m2", "lattice_lengths_A": [4.431, 4.431, 6.381], "face": "(100)", "cells_in_the_ending": 1, "outer_planes_before_relaxing": "CdTe, ZnTe at 2.2 Å", "on_the_relaxed_bare_face": "each element's outermost atom lies at a depth of 0.0 Å for Te, 0.7 Å for Cd and 2.3 Å for Zn", "hse06_gap_eV": 1.53, "r2scan_rvv10_gap_without_spin_orbit_coupling_eV": 1.36, "spin_orbit_coupling_included": true, "bare_ionisation_energy_eV": 5.31, "bare_electron_affinity_eV": 3.79}, "film": {"formula": "GeO2", "space_group": "P4_2/mnm", "lattice_lengths_A": [4.4, 4.4, 2.875], "face": "(110)", "cells_in_the_ending": 1, "outer_planes_before_relaxing": "O, Ge₂O₂ at 1.2 Å, O at 2.4 Å", "on_the_relaxed_bare_face": "each element's outermost atom lies at a depth of 0.0 Å for O and 1.0 Å for Ge", "note": "The lattice lengths are the unstrained crystal's, and the bare levels the strained film's.", "hse06_gap_eV": 3.75, "r2scan_rvv10_gap_without_spin_orbit_coupling_eV": 2.51, "spin_orbit_coupling_included": true, "bare_ionisation_energy_eV": 9.16, "bare_electron_affinity_eV": 5.41}, "fit": "3 cells of GeO₂(110) on 2 of CdZnTe₂(100), with [1-10] along [001], in 56.5 Å² and 148 atoms; the film is strained by +2.7% and +2.5% in the plane and −0.8% along its normal", "values": {"valence_offset_eV": -2.73, "conduction_offset_eV": -0.51, "work_of_separation_J_per_m2": 0.85, "shortest_distance_across_A": 2.24, "interface_dipole_eV": 1.12, "alignment": "staggered (type II), with the lower conduction edge in GeO₂ and the higher valence edge in CdZnTe₂"}, "standard_errors": {"valence_offset_eV": 0.04, "conduction_offset_eV": 0.04, "interface_dipole_eV": 0.01, "shortest_distance_across_A": 0.12}, "definitions": {"valence_offset_eV": "The film's valence edge less the substrate's.", "conduction_offset_eV": "The film's conduction edge less the substrate's.", "work_of_separation_J_per_m2": "The energy to part the interface into two relaxed slabs, with the film still strained.", "shortest_distance_across_A": "The shortest distance between an atom of the substrate and one of the film.", "interface_dipole_eV": "How far joining raises the film's levels against the substrate's, from where a common vacuum level puts them.", "standard_errors": "Rough allowances for tied endings, a field in a slab, charge in r²SCAN's bands or a semimetal's gap on the k-mesh. They aren't statistical, and leave out the method's own error."}, "search": ["the learned potential PET-MAD, with D3's dispersion, relaxed 32 placings of 2 pairs of endings, and has a work of separation of 0.76 J/m² for this one", "CdZnTe₂ ends, before relaxing and in one cell of its face, in CdTe, ZnTe at 2.2 Å", "GeO₂ ends, before relaxing and in one cell of its face, in O, Ge₂O₂ at 1.2 Å, O at 2.4 Å", "CdZnTe₂'s indices are on its ordered cell's axes, and its (100) is the (110) face of its parent zincblende"], "other_endings": ["in the same DFT with CdZnTe₂ ending in ZnTe, CdTe at 2.2 Å, which ranks 0.01 J/m² behind: valence offset −2.64 eV, conduction offset −0.42 eV, dipole +1.10 eV and work of separation 0.85 J/m², with a bare ionisation energy of 5.42 eV for CdZnTe₂ and O–Zn nearest across (its joined cell's furthest atom, of Zn, moved 0.48 Å)", "another pair of endings ties with the first, in this ranking or in the potential's alone, so its values could have come first"], "bonding": "shortest distance across 2.24 Å (O–Cd, the film's atom first); contacts within 1.17 times their covalent radii and 0.7 Å of both atoms' shortest: O–Cd 5.3 per nm² at 2.24–2.46 Å, Ge–Te 3.5 per nm² at 2.90 Å, Ge–Cd 1.8 per nm² at 3.07 Å", "structure": {"cell_A": [[0.0, 6.381, 0.0], [-8.861, 0.0, 0.0], [0.0, 0.0, 53.76]], "symbols": "Zn Te Cd Te Zn Te Cd Te Zn Te Cd Te Zn Te Cd Te Zn Te Cd Te Zn Te Cd Te Zn Te Cd Te Zn Te Cd Te Zn Te Cd Te Zn Te Cd Te O Ge Ge O O O O Ge Ge O O O O Ge Ge O O O O Ge Ge O O O O Ge Ge O O O O Ge Ge O O O O Ge Ge O O O O Ge Ge O O O O Ge Ge O O O O Ge Ge O O O O Ge Ge O O O O Ge Ge O O O O Ge Ge O O O O Ge Ge O O O O Ge Ge O O O O Ge Ge O O O O Ge Ge O O O O Ge Ge O O O", "substrate_atoms": 40, "positions_from_the_learned_potential_A": [[-2.22, 2.78, 7.85], [-4.43, 1.64, 7.07], [-4.43, 0.09, 9.41], [-2.22, 4.72, 9.58], [-2.22, 3.19, 11.73], [-4.43, 1.73, 11.73], [-4.43, 0.0, 13.95], [-2.22, 4.65, 13.95], [-2.22, 3.19, 16.16], [-4.43, 1.73, 16.16], [-4.43, 0.0, 18.38], [-2.22, 4.65, 18.38], [-2.22, 3.19, 20.59], [-4.43, 1.73, 20.59], [-4.42, 6.29, 22.76], [-2.17, 4.64, 22.8], [-2.24, 3.16, 25.03], [-4.43, 1.75, 24.87], [-4.41, 0.23, 27.15], [-2.36, 4.66, 27.16], [-6.65, 2.78, 7.85], [-0.0, 1.64, 7.07], [-8.86, 0.09, 9.41], [-6.65, 4.72, 9.58], [-6.65, 3.19, 11.73], [0.0, 1.73, 11.73], [0.0, 0.0, 13.95], [-6.65, 4.65, 13.95], [-6.65, 3.19, 16.16], [0.0, 1.73, 16.16], [0.0, 0.0, 18.38], [-6.65, 4.65, 18.38], [-6.65, 3.19, 20.59], [0.0, 1.73, 20.59], [-8.85, 0.04, 22.84], [-6.67, 4.64, 22.8], [-6.62, 3.16, 25.03], [-8.85, 1.74, 25.04], [-8.84, 6.16, 27.07], [-6.47, 4.66, 27.16], [-5.9, 4.41, 46.69], [-5.9, 1.22, 45.36], [-7.38, 4.41, 45.64], [-7.38, 0.05, 45.62], [-7.38, 2.39, 45.63], [-5.9, 4.41, 44.28], [-5.9, 1.22, 43.55], [-5.9, 4.41, 42.42], [-7.37, 1.22, 42.33], [-7.37, 3.16, 42.37], [-7.37, 5.66, 42.38], [-5.9, 1.22, 41.19], [-5.9, 4.41, 40.49], [-5.9, 1.22, 39.29], [-7.37, 4.41, 39.29], [-7.37, 6.37, 39.29], [-7.37, 2.45, 39.29], [-5.9, 4.41, 38.1], [-5.9, 1.22, 37.4], [-5.9, 4.41, 36.21], [-7.37, 1.22, 36.21], [-7.37, 3.18, 36.2], [-7.37, 5.64, 36.2], [-5.9, 1.22, 35.01], [-5.9, 4.41, 34.31], [-5.9, 1.22, 33.12], [-7.36, 4.41, 33.17], [-7.37, 6.36, 33.12], [-7.37, 2.46, 33.12], [-5.91, 4.41, 31.89], [-5.91, 1.23, 31.23], [-5.91, 4.41, 30.0], [-7.37, 1.22, 29.95], [-7.42, 3.19, 29.97], [-7.43, 5.61, 30.0], [-5.86, 1.21, 28.83], [-8.86, 4.41, 46.69], [-8.85, 1.22, 45.36], [-1.47, 4.41, 45.64], [-1.47, 0.05, 45.62], [-1.47, 2.39, 45.63], [-8.85, 4.41, 44.28], [-8.85, 1.22, 43.55], [-8.85, 4.41, 42.42], [-1.47, 1.22, 42.33], [-1.47, 3.16, 42.37], [-1.47, 5.66, 42.38], [-8.85, 1.22, 41.19], [-8.85, 4.41, 40.49], [-8.85, 1.22, 39.29], [-1.47, 4.41, 39.29], [-1.47, 6.37, 39.29], [-1.47, 2.45, 39.29], [-8.85, 4.41, 38.1], [-8.85, 1.22, 37.4], [-8.85, 4.41, 36.21], [-1.47, 1.22, 36.21], [-1.47, 3.18, 36.2], [-1.47, 5.64, 36.2], [-8.85, 1.22, 35.01], [-8.85, 4.41, 34.31], [-8.85, 1.22, 33.11], [-1.48, 4.41, 33.17], [-1.47, 6.36, 33.12], [-1.47, 2.46, 33.12], [-8.85, 4.4, 32.0], [-8.85, 1.23, 31.22], [-8.85, 4.39, 30.23], [-1.47, 1.22, 29.95], [-1.42, 3.19, 29.97], [-1.41, 5.61, 30.0], [-8.85, 1.19, 28.8], [-2.95, 4.41, 46.69], [-2.95, 1.22, 45.36], [-4.42, 4.41, 45.64], [-4.42, 0.05, 45.62], [-4.42, 2.39, 45.63], [-2.94, 4.41, 44.28], [-2.94, 1.22, 43.55], [-2.94, 4.41, 42.42], [-4.42, 1.22, 42.33], [-4.42, 3.16, 42.37], [-4.42, 5.66, 42.38], [-2.94, 1.22, 41.19], [-2.94, 4.41, 40.49], [-2.94, 1.22, 39.29], [-4.42, 4.41, 39.29], [-4.42, 6.37, 39.29], [-4.42, 2.45, 39.29], [-2.94, 4.41, 38.1], [-2.94, 1.22, 37.4], [-2.94, 4.41, 36.21], [-4.42, 1.22, 36.21], [-4.42, 3.18, 36.2], [-4.42, 5.64, 36.2], [-2.94, 1.22, 35.01], [-2.94, 4.41, 34.31], [-2.94, 1.22, 33.12], [-4.42, 4.41, 33.11], [-4.42, 6.36, 33.11], [-4.42, 2.46, 33.11], [-2.94, 4.4, 31.89], [-2.93, 1.23, 31.23], [-2.93, 4.41, 30.0], [-4.42, 1.26, 30.02], [-4.42, 3.21, 29.93], [-4.42, 5.62, 29.93], [-2.98, 1.21, 28.83]], "relaxed_positions_A": [[-2.22, 2.78, 7.85], [-4.43, 1.64, 7.07], [-4.43, 0.09, 9.41], [-2.22, 4.72, 9.58], [-2.22, 3.19, 11.73], [-4.43, 1.73, 11.73], [-4.43, 0.0, 13.95], [-2.22, 4.65, 13.95], [-2.22, 3.19, 16.16], [-4.43, 1.73, 16.16], [-4.43, 0.0, 18.38], [-2.22, 4.65, 18.38], [-2.22, 3.19, 20.59], [-4.43, 1.73, 20.59], [-4.43, 6.3, 22.75], [-2.17, 4.65, 22.81], [-2.22, 3.15, 25.01], [-4.43, 1.75, 24.88], [-4.42, 0.22, 27.15], [-2.37, 4.64, 27.18], [-6.65, 2.78, 7.85], [-0.0, 1.64, 7.07], [-8.86, 0.09, 9.41], [-6.65, 4.72, 9.58], [-6.65, 3.19, 11.73], [0.0, 1.73, 11.73], [0.0, 0.0, 13.95], [-6.65, 4.65, 13.95], [-6.65, 3.19, 16.16], [0.0, 1.73, 16.16], [0.0, 0.0, 18.38], [-6.65, 4.65, 18.38], [-6.65, 3.19, 20.59], [0.0, 1.73, 20.59], [-8.86, 0.05, 22.83], [-6.68, 4.65, 22.81], [-6.63, 3.15, 25.02], [-8.86, 1.72, 25.08], [-8.85, 6.15, 27.1], [-6.47, 4.65, 27.18], [-5.9, 4.42, 46.72], [-5.9, 1.23, 45.38], [-7.38, 4.42, 45.66], [-7.38, 0.05, 45.65], [-7.38, 2.4, 45.65], [-5.9, 4.42, 44.31], [-5.9, 1.23, 43.58], [-5.9, 4.42, 42.45], [-7.37, 1.23, 42.35], [-7.37, 3.17, 42.4], [-7.37, 5.67, 42.4], [-5.9, 1.23, 41.21], [-5.9, 4.42, 40.51], [-5.9, 1.23, 39.32], [-7.37, 4.42, 39.32], [-7.37, 6.37, 39.32], [-7.37, 2.46, 39.32], [-5.9, 4.42, 38.12], [-5.9, 1.23, 37.43], [-5.9, 4.42, 36.23], [-7.37, 1.23, 36.23], [-7.37, 3.18, 36.23], [-7.37, 5.65, 36.23], [-5.9, 1.23, 35.03], [-5.9, 4.42, 34.34], [-5.9, 1.23, 33.13], [-7.36, 4.42, 33.19], [-7.37, 6.37, 33.14], [-7.37, 2.47, 33.16], [-5.91, 4.42, 31.92], [-5.91, 1.24, 31.27], [-5.91, 4.42, 30.02], [-7.37, 1.23, 29.97], [-7.42, 3.21, 30.0], [-7.42, 5.62, 30.04], [-5.86, 1.23, 28.86], [-8.86, 4.42, 46.72], [-8.85, 1.23, 45.38], [-1.47, 4.42, 45.66], [-1.47, 0.05, 45.65], [-1.47, 2.4, 45.65], [-8.85, 4.42, 44.31], [-8.85, 1.23, 43.58], [-8.85, 4.42, 42.45], [-1.47, 1.23, 42.35], [-1.47, 3.17, 42.4], [-1.47, 5.67, 42.4], [-8.85, 1.23, 41.21], [-8.85, 4.42, 40.51], [-8.85, 1.23, 39.32], [-1.47, 4.42, 39.32], [-1.47, 6.37, 39.32], [-1.47, 2.46, 39.32], [-8.85, 4.42, 38.12], [-8.85, 1.23, 37.43], [-8.85, 4.42, 36.23], [-1.47, 1.23, 36.23], [-1.47, 3.18, 36.23], [-1.47, 5.65, 36.23], [-8.85, 1.23, 35.03], [-8.85, 4.42, 34.34], [-8.85, 1.23, 33.12], [-1.48, 4.41, 33.19], [-1.47, 6.36, 33.15], [-1.47, 2.47, 33.15], [-8.85, 4.41, 32.02], [-8.85, 1.24, 31.24], [-8.85, 4.4, 30.25], [-1.47, 1.23, 29.97], [-1.42, 3.2, 30.0], [-1.41, 5.63, 30.04], [-8.85, 1.2, 28.83], [-2.95, 4.42, 46.72], [-2.95, 1.23, 45.38], [-4.43, 4.42, 45.66], [-4.42, 0.05, 45.65], [-4.42, 2.4, 45.65], [-2.94, 4.42, 44.31], [-2.95, 1.23, 43.58], [-2.94, 4.42, 42.45], [-4.42, 1.23, 42.35], [-4.42, 3.17, 42.4], [-4.42, 5.67, 42.4], [-2.94, 1.23, 41.21], [-2.94, 4.42, 40.51], [-2.94, 1.23, 39.32], [-4.42, 4.42, 39.32], [-4.42, 6.37, 39.32], [-4.42, 2.46, 39.32], [-2.94, 4.42, 38.12], [-2.94, 1.23, 37.43], [-2.94, 4.42, 36.23], [-4.42, 1.23, 36.23], [-4.42, 3.18, 36.23], [-4.42, 5.65, 36.23], [-2.94, 1.23, 35.03], [-2.94, 4.42, 34.34], [-2.94, 1.23, 33.13], [-4.42, 4.42, 33.12], [-4.42, 6.37, 33.14], [-4.42, 2.47, 33.14], [-2.94, 4.41, 31.92], [-2.94, 1.24, 31.26], [-2.93, 4.42, 30.02], [-4.42, 1.28, 30.04], [-4.42, 3.23, 29.97], [-4.42, 5.64, 29.95], [-2.98, 1.23, 28.87]], "largest_force_eV_per_A": 0.133}, "run_times": ["structure search with the learned potential PET-MAD and D3 (148 atoms): 453 s on 16 vCPUs (Intel Xeon).", "r²SCAN+rVV10 potentials and edges of a bulk crystal in our DFT code, 2 runs (4 to 6 atoms): 4 to 5 s each on 16 vCPUs (AMD EPYC).", "HSE06 band edges of a bulk crystal in our DFT code, 2 runs (4 to 6 atoms): 5 to 8 s each on 16 vCPUs (AMD EPYC).", "r²SCAN+rVV10 relaxation of a slab in our DFT code, 5 runs (40 to 148 atoms): 29 to 1,110 s each on 16 vCPUs (AMD EPYC).", "r²SCAN+rVV10 single point of a slab in our DFT code, 5 runs (40 to 148 atoms): 31 to 404 s each on 16 vCPUs (AMD EPYC)."]}